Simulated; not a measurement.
{"series": "Light impurities in Mo₂C, at Mo vacancies", "what_changes": "the guest", "about": "These values are gathered from the members' own records, and the series may have further members that aren't given here. A pair of members is compared in the methods that have both. The methods disagree on it if two put it in opposite orders, each by more than any stated margin, and it's otherwise too close to tell if one is within that margin. Signs are counted likewise. A percentage is null where the mean size is within the margin. Agreement between methods doesn't show that they're right.", "quantities": [{"quantity": "the static solution energy from the guest's element, with the removed atom going to its own pure element, in eV", "methods_and_checks": ["Calculated in VASP, in an ideal crystal, at r²SCAN's structures, which began from learned potentials' searches. The other methods are single points. We found no sound measurement for this sort of guest and host, so these values are unchecked."], "members": [{"member": "H", "note": "The guest's element is taken as H₂ gas.", "r²SCAN": 2.33, "r²SCAN+rVV10": 2.45, "PBEsol": 2.58, "RPBE": 2.44}, {"member": "He", "note": "The guest's element is taken as He gas.", "r²SCAN": 3.9, "r²SCAN+rVV10": 4.03, "PBEsol": 4.27, "RPBE": 3.98}, {"member": "B", "note": "The guest's element is taken as α-rhombohedral B.", "r²SCAN": 2.35, "r²SCAN+rVV10": 2.46, "PBEsol": 2.63, "RPBE": 2.32}, {"member": "N", "note": "The guest's element is taken as N₂ gas. This crystal has empty places, and in the lowest interstitial at least one of its atoms has left its own site, which may take a high barrier. By the quicker settings, the guest in the undisturbed crystal lies about 0.1 eV higher, and would have a higher solution energy, a stronger binding to vacancies and perhaps a lower barrier, by up to that much. That vacancy isn't a plain one: with the guest a host atom leaves its site. Its own record lists a doubt.", "r²SCAN": 2.13, "r²SCAN+rVV10": 2.14, "PBEsol": 2.23, "RPBE": 2.52}, {"member": "O", "note": "The guest's element is taken as O₂ gas. This crystal has empty places, and in the lowest interstitial at least one of its atoms has left its own site, which may take a high barrier. The values assume that such an atom stays near, though it may go off altogether and leave the guest with a vacancy. By the quicker settings, the guest in the undisturbed crystal lies about 0.1 eV higher, and would have a higher solution energy, a stronger binding to vacancies and perhaps a lower barrier, by up to that much. Its own record lists a doubt.", "r²SCAN": 0.87, "r²SCAN+rVV10": 0.91, "PBEsol": 1.29, "RPBE": 1.45}, {"member": "F", "note": "The guest's element is taken as F₂ gas.", "r²SCAN": 0.49, "r²SCAN+rVV10": 0.55, "PBEsol": 1.29, "RPBE": 1.18}, {"member": "P", "note": "The guest's element is taken as P₂ gas, which is not its standard state. This crystal has empty places, and in the lowest interstitial at least one of its atoms has left its own site, which may take a high barrier. By the quicker settings, the guest in the undisturbed crystal lies about 0.3 eV higher, and would have a higher solution energy, a stronger binding to vacancies and perhaps a lower barrier, by up to that much. That vacancy isn't a plain one: with the guest a host atom leaves its site. Its own record lists a doubt.", "r²SCAN": 1.63, "r²SCAN+rVV10": 1.5, "PBEsol": 1.44, "RPBE": 1.89}, {"member": "S", "note": "The guest's element is taken as S₂ gas, which is not its standard state. This crystal has empty places, and in the lowest interstitial at least one of its atoms has left its own site, which may take a high barrier. The values assume that such an atom stays near, though it may go off altogether and leave the guest with a vacancy. By the quicker settings, the guest in the undisturbed crystal lies about 0.4 eV higher, and would have a higher solution energy, a stronger binding to vacancies and perhaps a lower barrier, by up to that much. That vacancy isn't a plain one: with the guest a host atom leaves its site. Its own record lists a doubt.", "r²SCAN": 2.03, "r²SCAN+rVV10": 1.91, "PBEsol": 1.84, "RPBE": 2.29}, {"member": "Cl", "note": "The guest's element is taken as Cl₂ gas. This crystal has empty places, and in the lowest interstitial at least one of its atoms has left its own site, which may take a high barrier. The values assume that such an atom stays near, though it may go off altogether and leave the guest with a vacancy. By the quicker settings, the guest in the undisturbed crystal lies about 0.4 eV higher, and would have a higher solution energy, a stronger binding to vacancies and perhaps a lower barrier, by up to that much. That vacancy isn't a plain one: with the guest a host atom leaves its site. Its own record lists a doubt.", "r²SCAN": 3.37, "r²SCAN+rVV10": 3.27, "PBEsol": 3.56, "RPBE": 3.86}, {"member": "Br", "note": "The guest's element is taken as Br₂ gas, which is not its standard state. This crystal has empty places, and in the lowest interstitial at least one of its atoms has left its own site, which may take a high barrier. The values assume that such an atom stays near, though it may go off altogether and leave the guest with a vacancy. By the quicker settings, the guest in the undisturbed crystal lies about 0.7 eV higher, and would have a higher solution energy, a stronger binding to vacancies and perhaps a lower barrier, by up to that much. That vacancy isn't a plain one: with the guest a host atom leaves its site. Its own record lists a doubt.", "r²SCAN": 4.31, "r²SCAN+rVV10": 4.18, "PBEsol": 4.15, "RPBE": 4.62}, {"member": "I", "note": "The guest's element is taken as I₂ gas, which is not its standard state. This crystal has empty places, and in the lowest interstitial at least one of its atoms has left its own site, which may take a high barrier. The values assume that such an atom stays near, though it may go off altogether and leave the guest with a vacancy. By the quicker settings, the guest in the undisturbed crystal lies about 1.3 eV higher, and would have a higher solution energy, a stronger binding to vacancies and perhaps a lower barrier, by up to that much. That vacancy isn't a plain one: with the guest a host atom leaves its site. Its own record lists a doubt.", "r²SCAN": 5.44, "r²SCAN+rVV10": 5.23, "PBEsol": 4.97, "RPBE": 5.53}], "agreement": {"margin": 0.03, "all methods": {"on_each_member's_sign": {"agree": 11, "disagree": 0}, "on_each_pair's_order": {"agree": 49, "disagree": 4, "too_close_to_tell": 2}}, "r²SCAN+rVV10 against r²SCAN": {"on_each_member's_sign": {"agree": 11, "disagree": 0}, "on_each_pair's_order": {"agree": 54, "disagree": 0, "too_close_to_tell": 1}, "mean_difference": -0.02, "mean_absolute_difference_as_percent_of_the_mean_size": 4.0, "mean_absolute_difference_in_changes_between_members_as_percent_of_their_mean_size": 8.1}, "PBEsol against r²SCAN": {"on_each_member's_sign": {"agree": 11, "disagree": 0}, "on_each_pair's_order": {"agree": 52, "disagree": 1, "too_close_to_tell": 2}, "mean_difference": 0.127, "mean_absolute_difference_as_percent_of_the_mean_size": 11.9, "mean_absolute_difference_in_changes_between_members_as_percent_of_their_mean_size": 23.8}, "RPBE against r²SCAN": {"on_each_member's_sign": {"agree": 11, "disagree": 0}, "on_each_pair's_order": {"agree": 51, "disagree": 2, "too_close_to_tell": 2}, "mean_difference": 0.294, "mean_absolute_difference_as_percent_of_the_mean_size": 11.4, "mean_absolute_difference_in_changes_between_members_as_percent_of_their_mean_size": 15.4}}}, {"quantity": "the static binding energy of an interstitial guest to the vacancy, positive where they attract, in eV", "methods_and_checks": ["Calculated in VASP, in an ideal crystal, at r²SCAN's structures, which began from learned potentials' searches. The other methods are single points. We found no sound measurement for this sort of guest and host, so these values are unchecked."], "members": [{"member": "H", "r²SCAN": 0.37, "r²SCAN+rVV10": 0.38, "PBEsol": 0.29, "RPBE": 0.31}, {"member": "He", "r²SCAN": 2.82, "r²SCAN+rVV10": 2.86, "PBEsol": 2.85, "RPBE": 2.86}, {"member": "B", "r²SCAN": 0.85, "r²SCAN+rVV10": 0.91, "PBEsol": 0.94, "RPBE": 0.78}, {"member": "N", "note": "This crystal has empty places, and in the lowest interstitial at least one of its atoms has left its own site, which may take a high barrier. By the quicker settings, the guest in the undisturbed crystal lies about 0.1 eV higher, and would have a higher solution energy, a stronger binding to vacancies and perhaps a lower barrier, by up to that much. That vacancy isn't a plain one: with the guest a host atom leaves its site. Its own record lists a doubt.", "r²SCAN": 1.01, "r²SCAN+rVV10": 1.02, "PBEsol": 1.01, "RPBE": 1.01}, {"member": "O", "note": "This crystal has empty places, and in the lowest interstitial at least one of its atoms has left its own site, which may take a high barrier. The values assume that such an atom stays near, though it may go off altogether and leave the guest with a vacancy. By the quicker settings, the guest in the undisturbed crystal lies about 0.1 eV higher, and would have a higher solution energy, a stronger binding to vacancies and perhaps a lower barrier, by up to that much. Its own record lists a doubt.", "r²SCAN": 1.16, "r²SCAN+rVV10": 1.21, "PBEsol": 1.24, "RPBE": 1.12}, {"member": "F", "r²SCAN": 2.31, "r²SCAN+rVV10": 2.39, "PBEsol": 2.45, "RPBE": 2.36}, {"member": "P", "note": "This crystal has empty places, and in the lowest interstitial at least one of its atoms has left its own site, which may take a high barrier. By the quicker settings, the guest in the undisturbed crystal lies about 0.3 eV higher, and would have a higher solution energy, a stronger binding to vacancies and perhaps a lower barrier, by up to that much. That vacancy isn't a plain one: with the guest a host atom leaves its site. Its own record lists a doubt.", "r²SCAN": 2.58, "r²SCAN+rVV10": 2.74, "PBEsol": 2.99, "RPBE": 2.55}, {"member": "S", "note": "This crystal has empty places, and in the lowest interstitial at least one of its atoms has left its own site, which may take a high barrier. The values assume that such an atom stays near, though it may go off altogether and leave the guest with a vacancy. By the quicker settings, the guest in the undisturbed crystal lies about 0.4 eV higher, and would have a higher solution energy, a stronger binding to vacancies and perhaps a lower barrier, by up to that much. That vacancy isn't a plain one: with the guest a host atom leaves its site. Its own record lists a doubt.", "r²SCAN": 2.83, "r²SCAN+rVV10": 2.97, "PBEsol": 3.06, "RPBE": 2.78}, {"member": "Cl", "note": "This crystal has empty places, and in the lowest interstitial at least one of its atoms has left its own site, which may take a high barrier. The values assume that such an atom stays near, though it may go off altogether and leave the guest with a vacancy. By the quicker settings, the guest in the undisturbed crystal lies about 0.4 eV higher, and would have a higher solution energy, a stronger binding to vacancies and perhaps a lower barrier, by up to that much. That vacancy isn't a plain one: with the guest a host atom leaves its site. Its own record lists a doubt.", "r²SCAN": 4.01, "r²SCAN+rVV10": 4.12, "PBEsol": 4.09, "RPBE": 3.91}, {"member": "Br", "note": "This crystal has empty places, and in the lowest interstitial at least one of its atoms has left its own site, which may take a high barrier. The values assume that such an atom stays near, though it may go off altogether and leave the guest with a vacancy. By the quicker settings, the guest in the undisturbed crystal lies about 0.7 eV higher, and would have a higher solution energy, a stronger binding to vacancies and perhaps a lower barrier, by up to that much. That vacancy isn't a plain one: with the guest a host atom leaves its site. Its own record lists a doubt.", "r²SCAN": 4.93, "r²SCAN+rVV10": 5.07, "PBEsol": 5.24, "RPBE": 4.87}, {"member": "I", "note": "This crystal has empty places, and in the lowest interstitial at least one of its atoms has left its own site, which may take a high barrier. The values assume that such an atom stays near, though it may go off altogether and leave the guest with a vacancy. By the quicker settings, the guest in the undisturbed crystal lies about 1.3 eV higher, and would have a higher solution energy, a stronger binding to vacancies and perhaps a lower barrier, by up to that much. That vacancy isn't a plain one: with the guest a host atom leaves its site. Its own record lists a doubt.", "r²SCAN": 5.99, "r²SCAN+rVV10": 6.16, "PBEsol": 6.42, "RPBE": 5.96}], "agreement": {"margin": 0.03, "all methods": {"on_each_member's_sign": {"agree": 11, "disagree": 0}, "on_each_pair's_order": {"agree": 53, "disagree": 2}}, "r²SCAN+rVV10 against r²SCAN": {"on_each_member's_sign": {"agree": 11, "disagree": 0}, "on_each_pair's_order": {"agree": 54, "disagree": 0, "too_close_to_tell": 1}, "mean_difference": 0.0882, "mean_absolute_difference_as_percent_of_the_mean_size": 3.4, "mean_absolute_difference_in_changes_between_members_as_percent_of_their_mean_size": 3.4}, "PBEsol against r²SCAN": {"on_each_member's_sign": {"agree": 11, "disagree": 0}, "on_each_pair's_order": {"agree": 53, "disagree": 1, "too_close_to_tell": 1}, "mean_difference": 0.156, "mean_absolute_difference_as_percent_of_the_mean_size": 6.5, "mean_absolute_difference_in_changes_between_members_as_percent_of_their_mean_size": 9.4}, "RPBE against r²SCAN": {"on_each_member's_sign": {"agree": 11, "disagree": 0}, "on_each_pair's_order": {"agree": 54, "disagree": 0, "too_close_to_tell": 1}, "mean_difference": -0.0318, "mean_absolute_difference_as_percent_of_the_mean_size": 1.8, "mean_absolute_difference_in_changes_between_members_as_percent_of_their_mean_size": 2.5}}}]}